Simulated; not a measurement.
{"series": "Competing phases: perovskite CaTiO₃ with 6 M for Ti in 8 formula units, with its cations in a quasi-random order, stress-free", "what_changes": "M", "about": "These values are gathered from the members' own records, and the series may have further members that aren't given here. A pair of members is compared in the methods that have both. The methods disagree on it if two put it in opposite orders, each by more than any stated margin, and it's otherwise too close to tell if one is within that margin. Signs are counted likewise. A percentage is null where the mean size is within the margin. Agreement between methods doesn't show that they're right.", "quantities": [{"quantity": "its energy over the compounds into which it could split, in meV per formula unit", "methods_and_checks": ["DFT in VASP at 0 K, in small ordered cells, from structures that the learned potential PET-MAD proposed. Each functional has its own relaxations, but for HSE06, which is on the r²SCAN+rVV10 structures. For such cells it has no check against measurements. A doped cell is one arrangement in one shape of cell, either of which can decide the sign of a change."], "members": [{"member": "Hf", "note": "As the cell repeats, its remaining Ti atoms form endless rows of sites under 4 Å apart.", "r²SCAN+rVV10": 51.7, "PBEsol": 49.5, "LDA": 55.8, "HSE06": 51.4}, {"member": "Sn", "note": "As the cell repeats, its remaining Ti atoms form endless rows of sites under 4 Å apart.", "r²SCAN+rVV10": 31.0, "PBEsol": 31.8, "LDA": 33.5, "HSE06": 32.5}, {"member": "Zr", "note": "As the cell repeats, its remaining Ti atoms form endless rows of sites under 4 Å apart.", "r²SCAN+rVV10": 60.2, "PBEsol": 53.4, "LDA": 60.9, "HSE06": 55.8}], "agreement": {"margin": 1.5, "all methods": {"on_each_member's_sign": {"agree": 3, "disagree": 0}, "on_each_pair's_order": {"agree": 3, "disagree": 0}}, "PBEsol against r²SCAN+rVV10": {"on_each_member's_sign": {"agree": 3, "disagree": 0}, "on_each_pair's_order": {"agree": 3, "disagree": 0}, "mean_difference": -2.73, "mean_absolute_difference_as_percent_of_the_mean_size": 6.9, "mean_absolute_difference_in_changes_between_members_as_percent_of_their_mean_size": 26.0}, "LDA against r²SCAN+rVV10": {"on_each_member's_sign": {"agree": 3, "disagree": 0}, "on_each_pair's_order": {"agree": 3, "disagree": 0}, "mean_difference": 2.43, "mean_absolute_difference_as_percent_of_the_mean_size": 5.1, "mean_absolute_difference_in_changes_between_members_as_percent_of_their_mean_size": 11.6}, "HSE06 against r²SCAN+rVV10": {"on_each_member's_sign": {"agree": 3, "disagree": 0}, "on_each_pair's_order": {"agree": 3, "disagree": 0}, "mean_difference": -1.07, "mean_absolute_difference_as_percent_of_the_mean_size": 4.3, "mean_absolute_difference_in_changes_between_members_as_percent_of_their_mean_size": 20.2}}}]}